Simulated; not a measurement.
{"formula": "ScAs3S6", "space_group": "P2_1/m", "property": "infrared spectrum", "method": {"name": "r²SCAN+rVV10, from the harmonic vibrations at Γ and the Born charges, with the response to a field in r²SCAN", "program": "dft", "known_error": "In our tests of r²SCAN on 200 measured infrared and Raman lines of 41 crystals, half of the frequencies were within 1.6% and nine in ten within 7%, soft ones worst, but no intensity was compared with a measurement."}, "notes": ["By symmetry, the optical modes are 20Ag + 10Bg, seen in Raman spectra alone; and 9Au + 18Bu, seen in infrared spectra alone.", "Only a few kinds of bond are examined in naming a mode's motion, so it may also stretch others.", "The lines are at their harmonic, transverse frequencies, and a negative one is imaginary. Stability away from Γ wasn't calculated. Intensities are areas, averaged over directions and for a mole of the formula as it's written. A relative one has the largest as 100, and is null where symmetry forbids the line. Brackets give the direction of the field that is absorbed. Only the main shares of the kinetic energy are given."], "caution": "Some of these results are doubtful; see the notes after them.", "values": {"infrared_active_lines": 27, "strongest_line_cm-1": 242, "its_intensity_km_per_mol": 1222, "total_intensity_km_per_mol": 6262, "highest_polar_longitudinal_frequency_cm-1": 393, "lines": [{"frequency_cm-1": -16, "symmetry": "Au (∥ b)", "relative_intensity": 47, "raman_active": false, "kinetic_energy": "As 89%", "motion": "stretches As–S"}, {"frequency_cm-1": 14, "symmetry": "Bg", "relative_intensity": null, "raman_active": true, "kinetic_energy": "As 95%"}, {"frequency_cm-1": 43, "symmetry": "Bu (⊥ b)", "relative_intensity": 0, "raman_active": false, "kinetic_energy": "As 49%, S 45%"}, {"frequency_cm-1": 58, "symmetry": "Ag", "relative_intensity": null, "raman_active": true, "kinetic_energy": "As 57%, S 40%"}, {"frequency_cm-1": 62, "symmetry": "Au (∥ b)", "relative_intensity": 1, "raman_active": false, "kinetic_energy": "As 69%, S 31%"}, {"frequency_cm-1": 70, "symmetry": "Bg", "relative_intensity": null, "raman_active": true, "kinetic_energy": "As 72%, S 27%"}, {"frequency_cm-1": 73, "symmetry": "Ag", "relative_intensity": null, "raman_active": true, "kinetic_energy": "As 66%, S 29%"}, {"frequency_cm-1": 75, "symmetry": "Bg", "relative_intensity": null, "raman_active": true, "kinetic_energy": "As 75%, S 24%"}, {"frequency_cm-1": 76, "symmetry": "Bu (⊥ b)", "relative_intensity": 1, "raman_active": false, "kinetic_energy": "As 65%, S 34%"}, {"frequency_cm-1": 81, "symmetry": "Ag", "relative_intensity": null, "raman_active": true, "kinetic_energy": "As 68%, S 31%"}, {"frequency_cm-1": 93, "symmetry": "Bu (⊥ b)", "relative_intensity": 22, "raman_active": false, "kinetic_energy": "As 50%, S 44%"}, {"frequency_cm-1": 95, "symmetry": "Ag", "relative_intensity": null, "raman_active": true, "kinetic_energy": "S 65%, As 31%"}, {"frequency_cm-1": 97, "symmetry": "Ag", "relative_intensity": null, "raman_active": true, "kinetic_energy": "As 68%, S 27%"}, {"frequency_cm-1": 109, "symmetry": "Au (∥ b)", "relative_intensity": 26, "raman_active": false, "kinetic_energy": "S 43%, As 35%, Sc 23%"}, {"frequency_cm-1": 116, "symmetry": "Bu (⊥ b)", "relative_intensity": 24, "raman_active": false, "kinetic_energy": "S 68%, As 28%"}, {"frequency_cm-1": 132, "symmetry": "Bu (⊥ b)", "relative_intensity": 23, "raman_active": false, "kinetic_energy": "S 60%, As 32%"}, {"frequency_cm-1": 139, "symmetry": "Bg", "relative_intensity": null, "raman_active": true, "kinetic_energy": "Sc 56%, S 37%"}, {"frequency_cm-1": 139, "symmetry": "Ag", "relative_intensity": null, "raman_active": true, "kinetic_energy": "As 49%, S 41%"}, {"frequency_cm-1": 150, "symmetry": "Bu (⊥ b)", "relative_intensity": 1, "raman_active": false, "kinetic_energy": "As 65%, S 30%"}, {"frequency_cm-1": 154, "symmetry": "Ag", "relative_intensity": null, "raman_active": true, "kinetic_energy": "As 54%, S 34%"}, {"frequency_cm-1": 163, "symmetry": "Au (∥ b)", "relative_intensity": 26, "raman_active": false, "kinetic_energy": "S 76%"}, {"frequency_cm-1": 167, "symmetry": "Ag", "relative_intensity": null, "raman_active": true, "kinetic_energy": "S 77%, As 21%"}, {"frequency_cm-1": 168, "symmetry": "Bg", "relative_intensity": null, "raman_active": true, "kinetic_energy": "S 89%", "motion": "stretches As–S"}, {"frequency_cm-1": 172, "symmetry": "Ag", "relative_intensity": null, "raman_active": true, "kinetic_energy": "S 46%, Sc 45%"}, {"frequency_cm-1": 174, "symmetry": "Bu (⊥ b)", "relative_intensity": 3, "raman_active": false, "kinetic_energy": "S 75%, As 16%"}, {"frequency_cm-1": 180, "symmetry": "Bu (⊥ b)", "relative_intensity": 10, "raman_active": false, "kinetic_energy": "S 48%, As 28%, Sc 23%"}, {"frequency_cm-1": 194, "symmetry": "Au (∥ b)", "relative_intensity": 29, "raman_active": false, "kinetic_energy": "S 88%"}, {"frequency_cm-1": 200, "symmetry": "Bg", "relative_intensity": null, "raman_active": true, "kinetic_energy": "S 97%"}, {"frequency_cm-1": 207, "symmetry": "Bu (⊥ b)", "relative_intensity": 3, "raman_active": false, "kinetic_energy": "S 76%, As 18%"}, {"frequency_cm-1": 210, "symmetry": "Ag", "relative_intensity": null, "raman_active": true, "kinetic_energy": "S 64%, Sc 24%"}, {"frequency_cm-1": 213, "symmetry": "Ag", "relative_intensity": null, "raman_active": true, "kinetic_energy": "S 86%"}, {"frequency_cm-1": 224, "symmetry": "Au (∥ b)", "relative_intensity": 19, "raman_active": false, "kinetic_energy": "S 90%"}, {"frequency_cm-1": 229, "symmetry": "Bu (⊥ b)", "relative_intensity": 34, "raman_active": false, "kinetic_energy": "S 49%, Sc 48%"}, {"frequency_cm-1": 232, "symmetry": "Bg", "relative_intensity": null, "raman_active": true, "kinetic_energy": "S 86%"}, {"frequency_cm-1": 242, "symmetry": "Au (∥ b)", "relative_intensity": 100, "raman_active": false, "kinetic_energy": "S 73%", "motion": "stretches As–S"}, {"frequency_cm-1": 248, "symmetry": "Ag", "relative_intensity": null, "raman_active": true, "kinetic_energy": "S 72%, Sc 26%"}, {"frequency_cm-1": 252, "symmetry": "Bg", "relative_intensity": null, "raman_active": true, "kinetic_energy": "S 81%, As 19%", "motion": "stretches As–S"}, {"frequency_cm-1": 253, "symmetry": "Au (∥ b)", "relative_intensity": 6, "raman_active": false, "kinetic_energy": "S 77%, As 18%", "motion": "stretches As–S"}, {"frequency_cm-1": 255, "symmetry": "Au (∥ b)", "relative_intensity": 0, "raman_active": false, "kinetic_energy": "S 71%, Sc 21%", "motion": "stretches As–S"}, {"frequency_cm-1": 259, "symmetry": "Bg", "relative_intensity": null, "raman_active": true, "kinetic_energy": "S 73%", "motion": "stretches As–S"}, {"frequency_cm-1": 262, "symmetry": "Bu (⊥ b)", "relative_intensity": 90, "raman_active": false, "kinetic_energy": "S 69%, Sc 21%", "motion": "stretches As–S"}, {"frequency_cm-1": 262, "symmetry": "Bg", "relative_intensity": null, "raman_active": true, "kinetic_energy": "S 83%", "motion": "stretches As–S"}, {"frequency_cm-1": 266, "symmetry": "Ag", "relative_intensity": null, "raman_active": true, "kinetic_energy": "S 64%, Sc 31%"}, {"frequency_cm-1": 273, "symmetry": "Bu (⊥ b)", "relative_intensity": 4, "raman_active": false, "kinetic_energy": "S 79%, Sc 16%"}, {"frequency_cm-1": 277, "symmetry": "Ag", "relative_intensity": null, "raman_active": true, "kinetic_energy": "S 93%", "motion": "stretches As–S"}, {"frequency_cm-1": 298, "symmetry": "Bu (⊥ b)", "relative_intensity": 19, "raman_active": false, "kinetic_energy": "S 66%, As 22%", "motion": "stretches As–S"}, {"frequency_cm-1": 303, "symmetry": "Ag", "relative_intensity": null, "raman_active": true, "kinetic_energy": "S 55%, As 31%", "motion": "stretches As–S"}, {"frequency_cm-1": 324, "symmetry": "Bu (⊥ b)", "relative_intensity": 0, "raman_active": false, "kinetic_energy": "S 76%", "motion": "stretches As–S"}, {"frequency_cm-1": 335, "symmetry": "Ag", "relative_intensity": null, "raman_active": true, "kinetic_energy": "S 78%, As 17%", "motion": "stretches As–S"}, {"frequency_cm-1": 357, "symmetry": "Ag", "relative_intensity": null, "raman_active": true, "kinetic_energy": "S 73%, As 27%", "motion": "stretches As–S"}, {"frequency_cm-1": 359, "symmetry": "Bu (⊥ b)", "relative_intensity": 13, "raman_active": false, "kinetic_energy": "S 71%, As 27%", "motion": "stretches As–S"}, {"frequency_cm-1": 366, "symmetry": "Ag", "relative_intensity": null, "raman_active": true, "kinetic_energy": "S 72%, As 28%", "motion": "stretches As–S"}, {"frequency_cm-1": 372, "symmetry": "Bu (⊥ b)", "relative_intensity": 8, "raman_active": false, "kinetic_energy": "S 76%, As 24%", "motion": "stretches As–S"}, {"frequency_cm-1": 378, "symmetry": "Ag", "relative_intensity": null, "raman_active": true, "kinetic_energy": "S 74%, As 24%", "motion": "stretches As–S"}, {"frequency_cm-1": 381, "symmetry": "Bu (⊥ b)", "relative_intensity": 3, "raman_active": false, "kinetic_energy": "S 71%, As 28%", "motion": "stretches As–S"}, {"frequency_cm-1": 390, "symmetry": "Ag", "relative_intensity": null, "raman_active": true, "kinetic_energy": "S 80%, As 19%", "motion": "stretches As–S"}, {"frequency_cm-1": 392, "symmetry": "Bu (⊥ b)", "relative_intensity": 0, "raman_active": false, "kinetic_energy": "S 78%, As 21%", "motion": "stretches As–S"}]}, "structure": {"cell": {"a": 10.921, "b": 3.531, "c": 11.407, "beta": 101.94}, "sites": [["Sc", "2e", 0.1827, 0.25, 0.0266], ["As", "2e", 0.3308, 0.25, 0.426], ["As", "2e", 0.6021, 0.25, 0.1546], ["As", "2e", 0.9607, 0.25, 0.72], ["S", "2e", 0.1191, 0.25, 0.4318], ["S", "2e", 0.2558, 0.25, 0.7905], ["S", "2e", 0.6226, 0.25, 0.4379], ["S", "2e", 0.6296, 0.25, 0.9642], ["S", "2e", 0.7835, 0.25, 0.7922], ["S", "2e", 0.9636, 0.25, 0.1042]], "relaxed_in": "r²SCAN+rVV10", "starting_structure": "a guess, made by putting other elements into a known structure and scaling its cell"}, "ground_state": {"method": "r²SCAN+rVV10", "program": "dft", "energy_above_hull_meV_per_atom": 63, "magnetic_order": "none"}, "notes_on_the_results": {"notes": ["The second strongest line, at 262 cm⁻¹, is 90% as strong as the strongest, so a small error could make them change places.", "The Born charges, as means over directions and each element's atoms, are 3.80 for Sc, 3.26 for As and −2.26 for S. A line's dipole needn't follow from the mean Born charges, since their principal values run from 2.94 to 4.23 for Sc, from 0.45 to 6.20 for As and from −4.34 to −0.47 for S.", "The lowest vibration at Γ, at 16i cm⁻¹, is too near zero to tell whether the crystal would distort.", "The remaining notes are on the crystal's structure and ground state.", "At its size, the gap in r²SCAN+rVV10 is typically 20 to 40% too narrow, by our tests, and can be under half the real one."]}, "run_times": {"this_property": ["r²SCAN+rVV10 finite-difference Γ-point phonons with their ground state, 2 runs (20 atoms): 6.3 min (96 k-points) and 23 min (378 k-points) on 16 vCPUs (AMD EPYC).", "r²SCAN DFPT permittivity and Born charges with their ground state (20 atoms, 96 k-points, further k-points of its own for the field's response): 2.8 min on 16 vCPUs (AMD EPYC).", "Together these used 8.5 vCPU-hours."]}}